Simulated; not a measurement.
{"material": "P4/mmm NbRu(101) on I-42d AgInTe₂(110)", "family": "metals on semiconductors and insulators", "design": {"substrate": "AgInTe2", "film": "NbRu", "fit": 1}, "method": "One abrupt interface between two stoichiometric slabs in vacuum, at 0 K, with the film strained to the substrate. Indices are on the axes of each space group's standard setting. Each crystal was relaxed beforehand in r²SCAN+rVV10 in VASP. The learned potential PET-MAD ranked its faces and endings, and with D3 chose the arrangement, and but for magnetic metals and some other magnets set the film's thinning and inner displacements and each slab's far face, which DFT holds as they are. r²SCAN+rVV10 in our DFT code (PAW, 480 eV, dipole correction) relaxed up to 6 Å on each side of the interface, and the same atoms of each slab alone, for up to three pairs of endings. The values are those of the pair with the highest work of separation less the cost of its two cuts, which is the potential's less what the bare slabs gain in DFT. Band edges are those of the unstrained bulk crystals in HSE06, plus any spin–orbit shift from r²SCAN in VASP, lined up by the atoms' potentials in each slab's middle, and followed to the interface along any field there.", "check_against_measurements": {"summary": "The barriers were compared with published measurements on 249 pairs, whatever face was measured and with a pair's two barriers related by its measured gap, and were 0.45 eV off for electrons and 0.53 for holes (root mean square), with the largest misses on wide gaps. Their differences between two substrates under one metal beat predicting none, though for electrons only narrowly without the gaps of over 5 eV, but those between two metals on one substrate didn't: they were 0.44 eV off against 0.38, though 70% of those measured at 0.2 eV or more had the right sign. The works were compared with those of 62 pairs, mostly from liquid drops on ceramics or glass and then raised by 28% (the median by which the solid metals' calculated surface energies exceed their liquids' measured surface tensions), and were 0.76 J/m² too high on average, most of all on nitrides, SiC and diamond, and their differences were worse than predicting none (1.04 against 0.54 J/m²). The dipole is unchecked. Where two metals' barriers were calculated to differ by 0.65 eV or more, the measured difference was typically a third of that, so a ranking of metals is the calculation's, and may not hold in real contacts. The 25 electron barriers that were calculated at 0.6 eV or less, with 1.5 eV or more for holes, were 0.5 eV too low on average. About a fifth of the library was added after this comparison: most of its magnets, ordered alloys and semimetals, every crystal of over 24 atoms, and those with Pr, Nd or a noble gas. Eleven electron barriers with those metals, seven of them Cr's, were then 0.77 eV off, or 0.43 without Cr on BN, which was 2.2 eV too low. Three more were stopped unfinished.", "properties": {"electron barrier": {"bar": "missed, with an error in a change of substrate of 0.63 eV, against a bar of 0.40 and 1.31 for predicting no change", "least_change_taken_as_resolved": "0.65 eV"}, "hole barrier": {"bar": "missed, with an error in a change of substrate of 0.80 eV, against a bar of 0.40 and 1.71 for predicting no change", "least_change_taken_as_resolved": "0.8 eV"}}, "failed": {"a barrier's change between two metals on one substrate": "an error of 0.44 eV, against a bar of 0.40 and 0.38 for predicting no change", "work of separation": "an error in a change of 1.04 J/m², against a bar of 0.45 and 0.54 for predicting no change"}}, "known_limit": "Against measurements of liquid metals on crystals with a gap, this method's works of separation did worse than predicting no change. They are those of ideal, clean faces, and can be many times the measured ones, above all on diamond, SiC and nitrides. Our DFT code often warns that a k-mesh, which is shifted off Γ, lacks the crystal's symmetry. For 107 bulk crystals with that warning, the HSE06 gaps were within 0.1 eV of VASP's. Its effect on the slabs is untested.", "warnings": ["Nothing tests how far the two crystals would react in time, or whether this interface could be grown. Other faces, endings or oxygen contents can give very different values."], "caution": "Some of these results are doubtful; see the notes after them.", "substrate": {"formula": "AgInTe2", "space_group": "I-42d", "lattice_lengths_A": [6.496, 6.496, 12.691], "face": "(110)", "cells_in_the_ending": 1, "outer_planes_before_relaxing": "AgInTe₂, AgInTe₂ at 2.3 Å", "on_the_relaxed_bare_face": "each element's outermost atom lies at a depth of 0.0 Å for Te, 1.2 Å for In and 1.2 Å for Ag", "hse06_gap_eV": 0.8, "r2scan_rvv10_gap_without_spin_orbit_coupling_eV": 0.55, "spin_orbit_coupling_included": true, "bare_ionisation_energy_eV": 5.24, "bare_electron_affinity_eV": 4.44}, "film": {"formula": "NbRu", "space_group": "P4/mmm", "lattice_lengths_A": [3.039, 3.039, 3.399], "face": "(101)", "cells_in_the_ending": 1, "outer_planes_before_relaxing": "NbRu, NbRu at 2.3 Å", "on_the_relaxed_bare_face": "each element's outermost atom lies at a depth of 0.0 Å for Nb and 0.2 Å for Ru", "note": "The lattice lengths are the unstrained crystal's, and the bare levels the strained film's.", "bare_work_function_eV": 4.42}, "fit": "4 cells of NbRu(101) on 1 of AgInTe₂(110), with [12-1] along [1-11], in 58.3 Å² and 88 atoms; the film is strained by +4.4% and +0.8% in the plane and −3.4% along its normal", "values": {"electron_barrier_eV": -0.03, "hole_barrier_eV": 0.82, "work_of_separation_J_per_m2": 2.2, "shortest_distance_across_A": 2.63, "interface_dipole_eV": 0.0}, "standard_errors": {"electron_barrier_eV": 0.2, "hole_barrier_eV": 0.2, "interface_dipole_eV": 0.2}, "definitions": {"electron_barrier_eV": "The substrate's conduction edge less the Fermi level.", "hole_barrier_eV": "The Fermi level less the substrate's valence edge.", "work_of_separation_J_per_m2": "The energy to part the interface into two relaxed slabs, with the film still strained.", "shortest_distance_across_A": "The shortest distance between an atom of the substrate and one of the film.", "interface_dipole_eV": "How far joining raises the film's levels against the substrate's, from where a common vacuum level puts them.", "standard_errors": "Rough allowances for tied endings, a field in a slab, charge in r²SCAN's bands or a semimetal's gap on the k-mesh. They aren't statistical, and leave out the method's own error."}, "search": ["the learned potential PET-MAD, with D3's dispersion, relaxed 32 placings, and has a work of separation of 2.14 J/m² for this one", "AgInTe₂ ends, before relaxing and in one cell of its face, in AgInTe₂, AgInTe₂ at 2.3 Å", "NbRu ends, before relaxing and in one cell of its face, in NbRu, NbRu at 2.3 Å"], "other_endings": [], "bonding": "shortest distance across 2.63 Å (Ru–In, the film's atom first); contacts within 1.17 times their covalent radii and 0.7 Å of both atoms' shortest: Ru–In 1.7 per nm² at 2.63 Å, Ru–Te 3.4 per nm² at 2.74–2.82 Å, Ru–Ag 1.7 per nm² at 2.79 Å, Nb–Te 6.9 per nm² at 2.81–3.01 Å, Nb–Ag 3.4 per nm² at 2.86–2.95 Å, Nb–In 3.4 per nm² at 3.04–3.08 Å", "structure": {"cell_A": [[7.834, 0.0, 0.0], [-2.446, 7.442, 0.0], [0.0, 0.0, 48.0]], "symbols": "Te Ag In Te Te Ag In Te Te Ag In Te Te Ag In Te Te Ag In Te Te Ag In Te Te Ag In Te Te Ag In Te Te Ag In Te Te Ag In Te Nb Ru Nb Ru Nb Ru Nb Ru Nb Ru Nb Ru Nb Ru Nb Ru Nb Ru Nb Ru Nb Ru Nb Ru Nb Ru Nb Ru Nb Ru Nb Ru Nb Ru Nb Ru Nb Ru Nb Ru Nb Ru Nb Ru Nb Ru Nb Ru", "substrate_atoms": 40, "positions_from_the_learned_potential_A": [[3.86, 2.85, 7.19], [3.36, 0.16, 7.94], [6.21, 4.16, 7.89], [-1.25, 6.55, 6.69], [2.86, 6.51, 9.52], [-2.17, 7.15, 9.21], [2.59, 3.72, 9.51], [0.02, 2.61, 9.52], [-1.17, 6.5, 11.75], [-1.22, 3.72, 11.77], [3.92, 0.0, 11.77], [3.99, 2.81, 11.79], [0.07, 2.81, 14.04], [2.69, 3.72, 14.06], [0.0, 0.0, 14.06], [2.74, 6.5, 14.08], [3.97, 2.77, 16.34], [3.92, 0.0, 16.36], [-1.22, 3.72, 16.36], [-1.15, 6.53, 16.38], [2.77, 6.53, 18.64], [0.0, 0.0, 18.66], [2.69, 3.72, 18.66], [0.05, 2.77, 18.68], [-1.17, 6.5, 20.93], [-1.22, 3.72, 20.95], [3.92, 0.0, 20.95], [3.99, 2.81, 20.97], [0.07, 2.81, 23.23], [2.69, 3.72, 23.25], [0.0, 0.0, 23.25], [2.74, 6.5, 23.27], [3.89, 2.83, 25.56], [3.96, 0.08, 25.54], [6.57, 3.66, 25.49], [-1.1, 6.48, 25.53], [1.93, 6.31, 28.12], [5.72, 6.35, 28.06], [4.01, 3.97, 28.09], [-0.56, 2.45, 28.03], [2.55, 4.36, 41.31], [-0.06, 3.44, 41.12], [1.21, 2.5, 39.11], [1.27, 5.29, 39.14], [2.53, 4.33, 36.9], [-0.1, 3.4, 36.9], [1.17, 2.46, 34.76], [1.22, 5.24, 34.71], [2.51, 4.33, 32.53], [-0.11, 3.35, 32.52], [1.19, 2.46, 30.21], [1.12, 5.11, 30.49], [5.12, 2.5, 41.31], [2.5, 1.58, 41.12], [3.78, 0.64, 39.11], [3.84, 3.43, 39.14], [5.1, 2.47, 36.9], [2.47, 1.53, 36.9], [3.76, 0.58, 34.76], [3.8, 3.38, 34.72], [5.11, 2.44, 32.53], [2.44, 1.52, 32.61], [3.74, 0.59, 30.24], [3.71, 3.25, 30.59], [-0.02, 6.22, 41.31], [5.2, 5.3, 41.12], [-1.36, 4.36, 39.11], [-1.3, 7.16, 39.14], [-0.04, 6.19, 36.9], [5.16, 5.26, 36.9], [-1.41, 4.32, 34.75], [-1.33, 7.11, 34.72], [-0.07, 6.15, 32.49], [5.15, 5.21, 32.51], [-1.41, 4.32, 30.14], [-1.27, 7.21, 30.56], [-0.14, 0.64, 41.31], [2.63, 7.17, 41.12], [3.9, 6.22, 39.11], [6.41, 1.57, 39.14], [-0.16, 0.6, 36.9], [2.59, 7.12, 36.9], [3.87, 6.17, 34.75], [6.39, 1.53, 34.71], [7.64, 0.57, 32.5], [2.53, 7.1, 32.5], [3.9, 6.16, 30.21], [6.32, 1.45, 30.53]], "relaxed_positions_A": [[3.86, 2.85, 7.19], [3.36, 0.16, 7.94], [6.21, 4.16, 7.89], [-1.25, 6.55, 6.69], [2.86, 6.51, 9.52], [-2.17, 7.15, 9.21], [2.59, 3.72, 9.51], [0.02, 2.61, 9.52], [-1.17, 6.5, 11.75], [-1.22, 3.72, 11.77], [3.92, 0.0, 11.77], [3.99, 2.81, 11.79], [0.07, 2.81, 14.04], [2.69, 3.72, 14.06], [0.0, 0.0, 14.06], [2.74, 6.5, 14.08], [3.97, 2.77, 16.34], [3.92, 0.0, 16.36], [-1.22, 3.72, 16.36], [-1.15, 6.53, 16.38], [2.77, 6.53, 18.64], [0.0, 0.0, 18.66], [2.69, 3.72, 18.66], [0.05, 2.77, 18.68], [-1.17, 6.5, 20.93], [-1.22, 3.72, 20.95], [3.92, 0.0, 20.95], [3.99, 2.81, 20.97], [0.07, 2.81, 23.23], [2.69, 3.72, 23.25], [0.0, 0.0, 23.25], [2.74, 6.5, 23.27], [3.88, 2.83, 25.58], [3.98, 0.07, 25.56], [6.6, 3.62, 25.57], [-1.08, 6.47, 25.5], [1.82, 6.21, 28.16], [5.77, 6.36, 28.04], [3.99, 3.94, 28.13], [-0.65, 2.29, 28.11], [2.73, 4.7, 41.38], [0.11, 3.78, 41.19], [1.39, 2.83, 39.18], [1.45, 5.63, 39.21], [2.71, 4.66, 36.97], [0.08, 3.73, 36.97], [1.24, 2.63, 34.74], [1.16, 5.26, 34.68], [2.47, 4.37, 32.49], [-0.13, 3.36, 32.58], [1.06, 2.43, 30.33], [0.94, 5.05, 30.48], [5.3, 2.84, 41.38], [2.68, 1.92, 41.19], [3.96, 0.97, 39.18], [4.02, 3.77, 39.21], [5.28, 2.8, 36.97], [2.65, 1.87, 36.97], [4.01, 0.6, 34.73], [3.75, 3.39, 34.69], [5.1, 2.39, 32.58], [2.4, 1.52, 32.64], [3.62, 0.54, 30.27], [3.57, 3.06, 30.57], [0.16, 6.56, 41.38], [5.38, 5.64, 41.19], [-1.18, 4.69, 39.18], [-1.12, 7.49, 39.21], [0.14, 6.52, 36.97], [5.34, 5.59, 36.97], [-1.57, 4.65, 34.73], [-1.12, 7.41, 34.94], [-0.22, 6.16, 32.55], [5.0, 5.03, 32.35], [-1.54, 4.34, 30.12], [-1.44, 7.19, 30.64], [0.04, 0.97, 41.38], [2.81, 7.5, 41.19], [4.08, 6.55, 39.18], [6.59, 1.91, 39.21], [0.01, 0.94, 36.97], [2.77, 7.45, 36.97], [3.92, 6.31, 34.74], [6.53, 1.88, 34.92], [7.5, 0.48, 32.73], [2.35, 6.97, 32.39], [3.91, 6.16, 30.2], [6.24, 1.35, 30.6]], "largest_force_eV_per_A": 0.075}, "notes_on_the_results": {"warnings": ["The Fermi level has reached r²SCAN's own conduction band, whose carriers hold it back, so the barriers are less sure. The edges are read just behind the relaxed atoms.", "A negative barrier's size isn't reliable, since the edges were corrected after the charge had settled, and the k-mesh misses the band's extremum. It means that there is little or no barrier, and that the other is about the gap.", "The joined cell has rearranged, moving an atom of In in AgInTe₂ by 1.3 Å, and another search could end elsewhere."]}, "run_times": ["structure search with the learned potential PET-MAD and D3 (88 atoms): 223 s on 16 vCPUs (AMD EPYC).", "r²SCAN+rVV10 potentials and edges of a bulk crystal in our DFT code (8 atoms): 6 s on 16 vCPUs (AMD EPYC).", "HSE06 band edges of a bulk crystal in our DFT code (8 atoms): 16 s on 16 vCPUs (AMD EPYC).", "r²SCAN+rVV10 relaxation of a slab in our DFT code, 3 runs (40 to 88 atoms): 52 to 458 s each on 16 vCPUs (Intel Xeon).", "r²SCAN+rVV10 single point of a slab in our DFT code, 3 runs (40 to 88 atoms): 73 to 232 s each on 16 vCPUs (Intel Xeon)."]}